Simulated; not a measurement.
{"series": "Single impacts of Cl at 5 eV on bare faces of the class: layered, along the normal, aimed at a point 0.1 Å from the highest atom of the first element in the host's formula", "what_changes": "the material or face, and with it the cell", "about": "These values are gathered from the members' own records, and the series may have further members that aren't given here. A pair of members is compared in the methods that have both. The methods disagree on it if two put it in opposite orders, each by more than any stated margin, and it's otherwise too close to tell if one is within that margin. Signs are counted likewise. A percentage is null where the mean size is within the margin. Agreement between methods doesn't show that they're right.", "quantities": [{"quantity": "the share of its energy that the projectile takes away, in %", "methods_and_checks": ["Each value is from one trajectory of a neutral atom into a slab at rest, by Born–Oppenheimer dynamics in VASP in the functional that is named. It hasn't been checked against measurements. The periodic cells are small, which can change what leaves and the damage. Such cells were tested against much larger ones with Ar, on a learned potential. Where either cell lost an atom off its top, both lost as many in about 70%. The counts of broken bonds differed by 28% of their mean. Bonds are judged by distance."], "members": [{"member": "a free monolayer of h-BN", "note": "In r²SCAN: The Cl is reflected, but skims along the surface with 0.20 eV, and its motion along the normal is 0.03 eV short of getting away. It was taken out before it met the surface again, so its fate is open. Nothing else leaves within 210 fs. No bond is left broken or new. Its own record lists a doubt."}, {"member": "a free sheet of graphene", "note": "In r²SCAN: The Cl is reflected, but lacks 0.08 eV along the normal to get away, and so would fall back, which wasn't followed. Nothing else leaves within 164 fs. No bond is left broken or new. Its own record lists a doubt.", "r²SCAN": 0.0}, {"member": "a monolayer of MoS₂", "note": "In r²SCAN: The Cl is reflected, and keeps 1.41 eV (28.2% of its energy). Nothing else leaves within 222 fs. No bond is left broken or new.", "r²SCAN": 28.2}, {"member": "a monolayer of WS₂", "note": "In r²SCAN: The Cl is reflected, and keeps 1.91 eV (38.2% of its energy). Nothing else leaves within 207 fs. No bond is left broken or new.", "r²SCAN": 38.2}]}, {"quantity": "the projectile's greatest depth beneath the host's highest atom, in Å", "methods_and_checks": ["Each value is from one trajectory of a neutral atom into a slab at rest, by Born–Oppenheimer dynamics in VASP in the functional that is named. It hasn't been checked against measurements."], "members": [{"member": "a free monolayer of h-BN", "note": "Its own record lists a doubt.", "r²SCAN": -1.53}, {"member": "a free sheet of graphene", "note": "Its own record lists a doubt.", "r²SCAN": -1.48}, {"member": "a monolayer of MoS₂", "r²SCAN": -1.1}, {"member": "a monolayer of WS₂", "r²SCAN": -1.14}]}, {"quantity": "the greatest kinetic energy of any of the slab's atoms, in eV", "methods_and_checks": ["Each value is from one trajectory of a neutral atom into a slab at rest, by Born–Oppenheimer dynamics in VASP in the functional that is named. It hasn't been checked against measurements."], "members": [{"member": "a free monolayer of h-BN", "note": "Its own record lists a doubt.", "r²SCAN": 1.2}, {"member": "a free sheet of graphene", "note": "Its own record lists a doubt.", "r²SCAN": 1.9}, {"member": "a monolayer of MoS₂", "r²SCAN": 0.75}, {"member": "a monolayer of WS₂", "r²SCAN": 0.7}]}, {"quantity": "the potential energy at the step with the greatest force on the projectile, in eV", "methods_and_checks": ["Single points in VASP on structures from one r²SCAN trajectory for each member, counted from the slab at rest and the projectile far away. All the methods share those structures, and what an impact leaves is partly chance, so their agreement doesn't make a jump between members a trend. No such energy has been checked against a measurement."], "members": [{"member": "a free monolayer of h-BN", "note": "Its own record lists a doubt.", "r²SCAN": 3.03, "r²SCAN+rVV10": 2.9, "PBEsol": 2.41, "RPBE": 3.31}, {"member": "a free sheet of graphene", "note": "Its own record lists a doubt.", "r²SCAN": 2.91, "r²SCAN+rVV10": 2.76, "PBEsol": 2.34, "RPBE": 3.35}, {"member": "a monolayer of MoS₂", "r²SCAN": 3.64, "r²SCAN+rVV10": 3.46, "PBEsol": 2.7, "RPBE": 3.91}, {"member": "a monolayer of WS₂", "r²SCAN": 3.57, "r²SCAN+rVV10": 3.39, "PBEsol": 2.66, "RPBE": 3.84}], "agreement": {"margin": 0.2, "all methods": {"on_each_member's_sign": {"agree": 4, "disagree": 0}, "on_each_pair's_order": {"agree": 4, "disagree": 0, "too_close_to_tell": 2}}, "r²SCAN+rVV10 against r²SCAN": {"on_each_member's_sign": {"agree": 4, "disagree": 0}, "on_each_pair's_order": {"agree": 4, "disagree": 0, "too_close_to_tell": 2}, "mean_difference": -0.16, "mean_absolute_difference_as_percent_of_the_mean_size": 4.9, "mean_absolute_difference_in_changes_between_members_as_percent_of_their_mean_size": 6.6}, "PBEsol against r²SCAN": {"on_each_member's_sign": {"agree": 4, "disagree": 0}, "on_each_pair's_order": {"agree": 4, "disagree": 0, "too_close_to_tell": 2}, "mean_difference": -0.76, "mean_absolute_difference_as_percent_of_the_mean_size": 23.1, "mean_absolute_difference_in_changes_between_members_as_percent_of_their_mean_size": 51.3}, "RPBE against r²SCAN": {"on_each_member's_sign": {"agree": 4, "disagree": 0}, "on_each_pair's_order": {"agree": 4, "disagree": 0, "too_close_to_tell": 2}, "mean_difference": 0.315, "mean_absolute_difference_as_percent_of_the_mean_size": 9.6, "mean_absolute_difference_in_changes_between_members_as_percent_of_their_mean_size": 19.0}}}]}